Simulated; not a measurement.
{"subject": "Diffusion of H as an interstitial along the coincidence interface of Al3Sc(111) with Ti(0001)", "series": ["Interstitials diffusing along the coincidence interface of Al3Sc(111) with Ti(0001), in which the moving element changes", "Diffusion of H as an interstitial along interfaces of Al3Sc (L12), in which the liner or cap changes"], "method": "Plane-wave PAW r²SCAN, at a cutoff of 510 eV, with no spin–orbit coupling, zero-point energy, tunnelling or entropy. The periodic cell has 120 sites and one defect, 10.0 Å from its images. Its size is fixed, as are the atoms at its second interface, 14.2 Å away through the Al3Sc and 9.4 Å on the other side. The perfect crystal's cell has 108 sites, and meshes that are about as dense. A learned potential proposed the defect's forms and the hops between them, some of several atoms at once, from 4.5 Å into the Al3Sc, where heights are negative, to 1.0 Å beyond the interface. The guest wasn't tried on the sites of the Ti or inside that, where it may lie lower. An optimiser of ours then relaxed on r²SCAN's forces the forms that might be lowest, and the forms and saddles of the lowest routes, aiming at 0.03 eV/Å, on 4 k-points and with a Gaussian smearing of 0.25 eV. Those runs had no spin. Hops in which atoms pass from site to site in a ring round the cell, or that take an antisite about half its width from the rest of the defect, were left out. Each relaxed hop was traced from end to end, in steps that move no atom by more than about 0.7 Å, so a short one may have no points but its ends and its top. No frequencies were calculated. Each energy is a single point on 27 k-points, with a search for lower electronic states, extrapolated from a smearing of 0.15 eV. There the program solves a few k-points and interpolates to the rest, and the search's trials take a coarser mesh. The other methods are such single points on r²SCAN's deciding structures, on 27 k-points, scaled to their own volume of Al3Sc: PBEsol (480 eV, lengths × 0.9961) and RPBE (480 eV, lengths × 1.0128). Lengths, charges and moments are r²SCAN's. A route is a chain of hops that carries H on without end, at least partly along the named direction, and its migration barrier is its highest point over that defect's lowest form. Each migration barrier counts from the lowest state in its own cell, so where the interface binds the mover it can have a higher one than the crystal and still carry more.", "known_errors": "In random cases without a gap, a second search, twice as hard and on another potential, changed the easiest direction's value by 0.03 eV on average (2% of the mean value), and by over 0.1 eV in 4 of 32, and the other direction's by 0.02 eV on average (1% of the mean value), and by over 0.1 eV in 3 of 32. In tests, mostly of metals' grain boundaries, a new search in a cell of about twice the area changed the easiest direction's value by 0.15 eV on average (8% of the mean value), and by over 0.1 eV in 7 of 12, and the other direction's by 0.13 eV on average (6% of the mean value), and by over 0.1 eV in 3 of 11. One ordered boundary or interface at 0 K isn't a real one, which is more disordered and has many routes.", "lab_check": "This sort missed its lab check, of activation energies along wires' interfaces. Differences between liners or caps were off by 0.39 eV, or 128% of their measured size. Real liners and caps are often amorphous, and ours are crystals.", "clean_interface": {"method": "r²SCAN", "surface_cells_of_wire_and_partner": [1, 4], "angle_between_their_shortest_lattice_vectors_deg": 0.0, "wire_strain_percent": 0, "partner_principal_strains_percent": [-1.6, -1.6], "wire_thickness_A": 14.2, "partner_thickness_A": 9.5, "wire_atoms_in_a_full_layer": 12, "wire_atoms_added_at_the_interface": 0, "wires_outer_layers": [{"atoms": 12, "spacing_from_the_partners_first_layer_A": 2.37}], "pairs_across_the_interface": {"Al-Ti": {"shortest_A": 2.79, "within_3.37_A": {"pairs_per_nm2": 31.1, "mean_A": 2.86}}, "Sc-Ti": {"shortest_A": 3.02, "within_3.96_A": {"pairs_per_nm2": 10.4, "mean_A": 3.02}}}, "work_of_separation_J_m2": 3.39, "work_of_parting_one_layer_within_the_wire_J_m2": 2.6, "found_by": "learned potentials' searches over translations and the number of the wire's formula units, with the lowest forms relaxed in r²SCAN. The orientation and termination were chosen, and the interface was kept sharp."}, "in_the_perfect_crystal": [{"defect": "H as an interstitial", "searched": {"PET-MAD": {"starts": 29, "forms": 3, "paths": 35}, "r²SCAN": {"forms": 2, "paths": 2, "further_tops_looked_at": 2}}, "forms": [{"form": "A", "H": {"neighbours_A": {"Al": [1.8, 1.81], "Sc": [2.07, 2.08]}, "next_atom_beyond_those_A": 2.59, "Voronoi_volume_A3": 9.4, "Bader_charge_e": -1.1}, "over_the_lowest_form_eV": {"r²SCAN": 0.0}}, {"form": "B", "H": {"neighbours_A": {"Al": [1.83, 1.84, 1.84], "Sc": [1.92]}, "next_atom_beyond_those_A": 3.21, "Voronoi_volume_A3": 10.1, "Bader_charge_e": -1.16}, "over_the_lowest_form_eV": {"r²SCAN": 0.0}}], "main_hops": [{"hop": 1, "between_forms": ["A", "A"], "atoms_that_move_A": [["H", 0.9]], "H_at_the_top": {"neighbours_A": {"Al": [1.84, 2.13, 2.14, 2.41], "Sc": [2.03, 2.04]}, "next_atom_beyond_those_A": 3.38, "Voronoi_volume_A3": 9.1, "Bader_charge_e": -1.15}, "top_over_its_two_ends_eV": {"r²SCAN": [0.03, 0.03]}, "top_over_the_lowest_form_eV": {"r²SCAN": 0.03}}, {"hop": 2, "between_forms": ["B", "A"], "atoms_that_move_A": [["H", 1.32]], "H_at_the_top": {"neighbours_A": {"Al": [1.73, 1.73], "Sc": [1.94]}, "next_atom_beyond_those_A": 2.43, "Voronoi_volume_A3": 10.1, "Bader_charge_e": -1.05}, "top_over_its_two_ends_eV": {"r²SCAN": [0.15, 0.16]}, "top_over_the_lowest_form_eV": {"r²SCAN": 0.16}}], "lowest_route_in_any_direction": {"hops_in_a_repeat": 5, "repeat_A": 4.09, "highest_hop": 2, "migration_barrier_eV": {"r²SCAN": 0.16, "PBEsol": 0.2, "RPBE": 0.14}}}], "at_the_interface": [{"defect": "H as an interstitial", "searched": {"PET-MAD": {"starts": 92, "forms": 26, "paths": 62}, "r²SCAN": {"forms": 3, "paths": 2, "further_tops_looked_at": 2}}, "forms": [{"form": "A", "H": {"height_A": 0.54, "neighbours_A": {"Ti": [1.86, 1.86, 1.86], "Sc": [1.89]}, "next_atom_beyond_those_A": 3.35, "Voronoi_volume_A3": 10.3}, "over_the_lowest_form_eV": {"r²SCAN": 0.0}}, {"form": "B", "H": {"height_A": 0.57, "neighbours_A": {"Ti": [1.82, 1.82, 1.82]}, "next_atom_beyond_those_A": 2.4, "Voronoi_volume_A3": 8.9}, "over_the_lowest_form_eV": {"r²SCAN": 0.29}}, {"form": "C", "H": {"height_A": 0.57, "neighbours_A": {"Ti": [1.81, 1.81, 1.82], "Al": [1.82]}, "next_atom_beyond_those_A": 3.28, "Voronoi_volume_A3": 9.6}, "over_the_lowest_form_eV": {"r²SCAN": 0.56}}], "main_hops": [{"hop": 1, "between_forms": ["C", "C"], "atoms_that_move_A": [["H", 2.97]], "H_at_the_top": {"height_A": 1.2, "neighbours_A": {"Ti": [1.74, 1.75, 1.75]}, "next_atom_beyond_those_A": 2.38, "Voronoi_volume_A3": 9.6}, "top_over_its_two_ends_eV": {"r²SCAN": [0.18, 0.18]}, "top_over_the_lowest_form_eV": {"r²SCAN": 0.74}}, {"hop": 2, "between_forms": ["C", "B"], "atoms_that_move_A": [["H", 1.62]], "H_at_the_top": {"height_A": 0.43, "neighbours_A": {"Ti": [1.74, 1.74], "Al": [1.81]}, "next_atom_beyond_those_A": 2.49, "Voronoi_volume_A3": 9.5}, "top_over_its_two_ends_eV": {"r²SCAN": [0.34, 0.61]}, "top_over_the_lowest_form_eV": {"r²SCAN": 0.9}}], "lowest_route_along_[10-1]": {"hops_in_a_repeat": 3, "repeat_A": {"[10-1]": 2.89, "[-12-1]": 5.01}, "highest_hop": 2, "migration_barrier_eV": {"r²SCAN": 0.9, "PBEsol": 0.81, "RPBE": 0.81}}, "lowest_route_along_[-12-1]": {"hops_in_a_repeat": 3, "repeat_A": {"[10-1]": 2.89, "[-12-1]": 5.01}, "highest_hop": 2, "migration_barrier_eV": {"r²SCAN": 0.9, "PBEsol": 0.81, "RPBE": 0.81}}}], "result": {"in the perfect crystal": {"migration_barrier_eV": {"r²SCAN": 0.16, "PBEsol": 0.2, "RPBE": 0.14}}, "along [10-1]": {"migration_barrier_eV": {"r²SCAN": 0.9, "PBEsol": 0.81, "RPBE": 0.81}}, "along [-12-1]": {"migration_barrier_eV": {"r²SCAN": 0.9, "PBEsol": 0.81, "RPBE": 0.81}}, "segregation_energy_eV_negative_if_bound": {"r²SCAN": -1.48, "PBEsol": -1.34, "RPBE": -1.34}, "easiest_top_over_the_lowest_state_in_the_perfect_crystal_eV": {"r²SCAN": -0.58, "PBEsol": -0.54, "RPBE": -0.53}, "easiest_direction_less_the_perfect_crystal_eV": {"r²SCAN": 0.74, "PBEsol": 0.61, "RPBE": 0.67}, "agreement": "The methods agree on the sign. In r²SCAN, PBEsol and RPBE the migration barrier is higher along the interface. They span 0.13 eV, or 18% of the largest.", "with_the_segregation_energy_counted": {"about": "That difference plus the segregation energy is the change in the activation energy of the flux that this defect carries, while it's dilute and in equilibrium with the perfect crystal. A strongly bound one soon fills its sites, and then gains less. Another defect may carry more.", "easiest_direction_less_the_perfect_crystal_eV": {"r²SCAN": -0.74, "PBEsol": -0.73, "RPBE": -0.67}, "agreement": "The methods agree on the sign. In r²SCAN, PBEsol and RPBE that flux has a lower activation energy along the interface. They span 0.07 eV, or 9% of the largest."}, "log10_rates": {"about": "The common logarithm of (kT/h) exp(−E/kT), per second, with that migration barrier as E. The prefactor is assumed, and entropies and correlation are left out, so it may be off by a few powers of ten. It's for a defect that is already there.", "at_100_C": {"easiest direction": {"r²SCAN": 0.7, "PBEsol": 2.0, "RPBE": 2.0, "spread": 1.3}, "perfect crystal": {"r²SCAN": 10.7, "PBEsol": 10.2, "RPBE": 11.0, "spread": 0.8}}, "at_400_C": {"easiest direction": {"r²SCAN": 6.4, "PBEsol": 7.1, "RPBE": 7.1, "spread": 0.7}, "perfect crystal": {"r²SCAN": 11.9, "PBEsol": 11.6, "RPBE": 12.1, "spread": 0.5}}}}, "structures": {"of": "H as an interstitial, at the interface, relaxed in r²SCAN", "cell_A": [[8.6688, 5.0049, 0.0], [-8.6688, 5.0049, 0.0], [-2.8896, 1.6683, 23.6332]], "interface_at_z_A": 11.82, "symbols": "Sc Al Al Al Ti Ti Ti Ti Sc Al Al Al Ti Ti Ti Ti Sc Al Al Al Ti Ti Ti Ti Sc Al Al Al Sc Al Al Al Sc Al Al Al Sc Al Al Al Sc Al Al Al Ti Ti Ti Ti Ti Ti Ti Ti Ti Ti Ti Ti Sc Al Al Al Sc Al Al Al Sc Al Al Al Sc Al Al Al Sc Al Al Al Ti Ti Ti Ti Ti Ti Ti Ti Ti Ti Ti Ti Sc Al Al Al Sc Al Al Al Sc Al Al Al Sc Al Al Al Sc Al Al Al Ti Ti Ti Ti Ti Ti Ti Ti Ti Ti Ti Ti H", "lowest_form_A": [[-1.45, 5.85, 22.47], [-2.85, 3.32, 22.36], [-4.34, 5.9, 22.36], [-0.05, 3.32, 22.36], [2.9, 1.69, 19.96], [-1.45, 4.17, 19.96], [-0.02, 1.69, 19.96], [1.44, 4.18, 20.17], [-4.34, 10.86, 22.47], [-5.74, 8.33, 22.36], [-7.23, 10.91, 22.36], [-2.94, 8.33, 22.36], [0.01, 6.69, 19.96], [-4.34, 9.17, 19.96], [-2.91, 6.69, 19.96], [-1.45, 9.19, 20.17], [1.44, 10.86, 22.47], [0.04, 8.33, 22.36], [-1.45, 10.91, 22.36], [2.84, 8.33, 22.36], [5.79, 6.69, 19.96], [1.44, 9.17, 19.96], [2.87, 6.69, 19.96], [4.33, 9.19, 20.17], [-1.45, 2.51, 1.14], [-0.02, 5.03, 1.12], [1.44, 2.49, 1.12], [-2.88, 5.03, 1.12], [1.44, 0.84, 3.48], [2.89, 3.35, 3.51], [4.33, 0.85, 3.51], [-0.01, 3.35, 3.51], [1.44, 4.18, 5.88], [-0.01, 1.68, 5.86], [-1.45, 4.18, 5.86], [2.89, 1.68, 5.86], [-1.45, 2.51, 8.23], [0.01, 5.01, 8.26], [1.44, 2.54, 8.23], [-2.91, 5.0, 8.25], [1.44, 0.85, 10.47], [2.84, 3.37, 10.66], [4.33, 0.79, 10.66], [0.04, 3.37, 10.66], [0.01, 5.01, 13.05], [-1.47, 2.52, 12.85], [-2.91, 5.0, 13.05], [1.44, 2.57, 13.06], [2.92, 1.7, 15.26], [-1.44, 4.15, 15.27], [-0.03, 1.7, 15.26], [1.44, 4.19, 15.39], [0.02, 5.0, 17.75], [-1.45, 2.51, 17.63], [-2.92, 5.0, 17.75], [1.44, 2.54, 17.75], [-4.34, 7.52, 1.14], [-2.91, 10.03, 1.12], [-1.45, 7.5, 1.12], [-5.77, 10.03, 1.12], [-1.45, 5.85, 3.48], [-0.0, 8.35, 3.51], [1.44, 5.85, 3.51], [-2.9, 8.35, 3.51], [-1.45, 9.19, 5.88], [-2.9, 6.69, 5.86], [-4.34, 9.18, 5.86], [-0.0, 6.69, 5.86], [-4.34, 7.52, 8.23], [-2.88, 10.01, 8.25], [-1.45, 7.54, 8.26], [-5.8, 10.01, 8.25], [-1.45, 5.85, 10.54], [-0.05, 8.38, 10.66], [1.44, 5.79, 10.66], [-2.84, 8.38, 10.66], [-2.88, 10.01, 13.05], [-4.32, 7.53, 12.85], [-5.8, 10.01, 13.05], [-1.45, 7.54, 13.05], [0.02, 6.7, 15.27], [-4.34, 9.16, 15.27], [-2.92, 6.7, 15.27], [-1.46, 9.18, 15.39], [-2.87, 10.0, 17.75], [-4.34, 7.52, 17.63], [-5.81, 10.01, 17.75], [-1.45, 7.55, 17.75], [1.44, 7.52, 1.14], [2.87, 10.03, 1.12], [4.33, 7.5, 1.12], [0.01, 10.03, 1.12], [4.33, 5.85, 3.48], [5.78, 8.35, 3.51], [7.22, 5.85, 3.51], [2.88, 8.35, 3.51], [4.33, 9.19, 5.88], [2.88, 6.69, 5.86], [1.44, 9.18, 5.86], [5.78, 6.68, 5.86], [1.44, 7.52, 8.23], [2.91, 10.01, 8.23], [4.33, 7.54, 8.26], [-0.03, 10.01, 8.23], [4.33, 5.85, 10.54], [5.72, 8.38, 10.66], [7.22, 5.8, 10.66], [2.93, 8.38, 10.66], [2.94, 9.99, 13.06], [1.44, 7.5, 12.85], [-0.05, 9.99, 13.06], [4.33, 7.54, 13.05], [5.8, 6.7, 15.27], [1.44, 9.15, 15.26], [2.86, 6.7, 15.27], [4.34, 9.18, 15.39], [2.91, 10.01, 17.75], [1.44, 7.52, 17.63], [-0.03, 10.01, 17.75], [4.33, 7.55, 17.75], [-7.23, 5.85, 12.36]], "top_of_the_easiest_route_A": [[-1.45, 5.85, 22.47], [-2.85, 3.32, 22.36], [-4.34, 5.9, 22.36], [-0.05, 3.32, 22.36], [2.9, 1.69, 19.96], [-1.45, 4.17, 19.96], [-0.02, 1.69, 19.96], [1.44, 4.18, 20.17], [-4.34, 10.86, 22.47], [-5.74, 8.33, 22.36], [-7.23, 10.91, 22.36], [-2.94, 8.33, 22.36], [0.01, 6.69, 19.96], [-4.34, 9.17, 19.96], [-2.91, 6.69, 19.96], [-1.45, 9.19, 20.17], [1.44, 10.86, 22.47], [0.04, 8.33, 22.36], [-1.45, 10.91, 22.36], [2.84, 8.33, 22.36], [5.79, 6.69, 19.96], [1.44, 9.17, 19.96], [2.87, 6.69, 19.96], [4.33, 9.19, 20.17], [-1.45, 2.51, 1.14], [-0.02, 5.03, 1.12], [1.44, 2.49, 1.12], [-2.88, 5.02, 1.12], [1.44, 0.84, 3.48], [2.88, 3.34, 3.51], [4.33, 0.85, 3.51], [-0.01, 3.34, 3.51], [1.44, 4.18, 5.88], [-0.01, 1.68, 5.86], [-1.45, 4.18, 5.86], [2.88, 1.68, 5.86], [-1.46, 2.51, 8.22], [0.01, 5.0, 8.25], [1.44, 2.53, 8.25], [-2.92, 5.0, 8.25], [1.43, 0.84, 10.54], [2.84, 3.37, 10.66], [4.33, 0.8, 10.66], [0.04, 3.37, 10.65], [0.03, 4.98, 13.05], [-1.46, 2.5, 12.85], [-2.91, 5.01, 13.04], [1.45, 2.52, 13.04], [2.91, 1.69, 15.27], [-1.44, 4.17, 15.26], [-0.03, 1.69, 15.26], [1.45, 4.18, 15.39], [0.02, 5.0, 17.75], [-1.44, 2.52, 17.64], [-2.92, 5.0, 17.74], [1.44, 2.54, 17.75], [-4.34, 7.52, 1.14], [-2.91, 10.03, 1.12], [-1.45, 7.5, 1.12], [-5.77, 10.03, 1.12], [-1.45, 5.85, 3.48], [-0.0, 8.35, 3.51], [1.44, 5.85, 3.51], [-2.9, 8.35, 3.51], [-1.45, 9.18, 5.88], [-2.9, 6.68, 5.86], [-4.34, 9.18, 5.86], [-0.0, 6.68, 5.86], [-4.35, 7.51, 8.21], [-2.89, 10.02, 8.24], [-1.45, 7.53, 8.24], [-5.8, 10.01, 8.25], [-1.44, 5.84, 10.54], [-0.05, 8.37, 10.63], [1.44, 5.79, 10.65], [-2.86, 8.37, 10.58], [-2.94, 10.08, 13.09], [-4.35, 7.51, 12.86], [-5.8, 10.01, 13.04], [-1.41, 7.45, 13.09], [0.05, 6.68, 15.3], [-4.34, 9.17, 15.29], [-2.91, 6.69, 15.29], [-1.44, 9.19, 15.4], [-2.87, 10.0, 17.75], [-4.34, 7.52, 17.64], [-5.81, 10.01, 17.74], [-1.45, 7.55, 17.75], [1.44, 7.52, 1.14], [2.87, 10.03, 1.12], [4.33, 7.5, 1.12], [0.01, 10.03, 1.12], [4.33, 5.85, 3.48], [5.77, 8.35, 3.51], [7.22, 5.85, 3.51], [2.88, 8.35, 3.51], [4.33, 9.19, 5.89], [2.88, 6.68, 5.86], [1.44, 9.18, 5.86], [5.77, 6.68, 5.86], [1.44, 7.51, 8.22], [2.9, 10.01, 8.25], [4.32, 7.54, 8.25], [-0.02, 10.01, 8.25], [4.32, 5.86, 10.54], [5.72, 8.38, 10.66], [7.21, 5.8, 10.63], [2.93, 8.38, 10.65], [2.89, 10.03, 13.04], [1.43, 7.51, 12.85], [-0.03, 10.01, 13.04], [4.32, 7.56, 13.05], [5.8, 6.73, 15.3], [1.44, 9.16, 15.26], [2.88, 6.7, 15.26], [4.33, 9.2, 15.39], [2.91, 10.01, 17.75], [1.45, 7.52, 17.64], [-0.03, 10.01, 17.74], [4.33, 7.55, 17.75], [6.41, 3.71, 12.25]]}, "run_times": ["search for forms and paths on the learned potential PET-MAD (121 atoms): 416 s on 16 vCPUs (AMD EPYC).", "force constants on the learned potential PET-MAD, from which DFT's optimiser starts, 3 runs (121 atoms): 49 to 104 s each on 8 vCPUs (AMD EPYC).", "r²SCAN relaxations of forms, paths and saddles in the DFT code, 4 runs (121 atoms): 22 to 39 s each on one H100.", "search for forms and paths on the learned potential PET-MAD, 7 runs (109 to 121 atoms): 2 to 908 s each on 8 vCPUs (AMD EPYC, Intel Xeon).", "r²SCAN single point, with a search for lower electronic states, in the DFT code, 6 runs (120 to 121 atoms): 103 to 162 s each on one H100.", "PBEsol stresses of the perfect crystal, for its lattice, in the DFT code (4 atoms): 5 s on 16 vCPUs (AMD EPYC).", "PBEsol single point, with a search for lower electronic states, in the DFT code, 3 runs (120 to 121 atoms): 21 to 33 s each on one H100.", "RPBE stresses of the perfect crystal, for its lattice, in the DFT code (4 atoms): 5 s on 16 vCPUs (AMD EPYC).", "RPBE single point, with a search for lower electronic states, in the DFT code, 3 runs (120 to 121 atoms): 21 to 37 s each on one H100.", "r²SCAN relaxations of forms, paths and saddles in the DFT code, 4 runs (109 atoms): 216 to 497 s each on 8 vCPUs (AMD EPYC, Intel Xeon).", "r²SCAN single point, with a search for lower electronic states, in the DFT code, 5 runs (108 to 109 atoms): 245 to 808 s each on 8 vCPUs (AMD EPYC, Intel Xeon).", "PBEsol single point, with a search for lower electronic states, in the DFT code, 4 runs (108 to 109 atoms): 77 to 115 s each on 8 vCPUs (AMD EPYC).", "RPBE single point, with a search for lower electronic states, in the DFT code, 4 runs (108 to 109 atoms): 118 to 518 s each on 8 vCPUs (AMD EPYC, Intel Xeon)."]}